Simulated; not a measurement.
{"material": "Fm-3m ThGe(100) on Pnma LaAsTe(101)", "family": "metals on semiconductors and insulators", "design": {"substrate": "LaAsTe", "film": "ThGe", "fit": 1}, "method": "One abrupt interface between two stoichiometric slabs in vacuum, at 0 K, with the film strained to the substrate. Indices are on the axes of each space group's standard setting. Each crystal was relaxed beforehand in r²SCAN+rVV10 in VASP. The learned potential PET-MAD ranked its faces and endings, and with D3 chose the arrangement, and but for magnetic metals and some other magnets set the film's thinning and inner displacements and each slab's far face, which DFT holds as they are. r²SCAN+rVV10 in our DFT code (PAW, 480 eV, dipole correction) relaxed up to 6 Å on each side of the interface, and the same atoms of each slab alone, for up to three pairs of endings. The values are those of the pair with the highest work of separation less the cost of its two cuts, which is the potential's less what the bare slabs gain in DFT. Band edges are those of the unstrained bulk crystals in HSE06, plus any spin–orbit shift, lined up by the atoms' potentials in each slab's middle, and followed to the interface along any field there. The spin–orbit shifts of LaAsTe are HSE06's own, on that build. They're how far the whole zone's edges move, against the mean potential, when the coupling is turned on.", "check_against_measurements": {"summary": "The barriers were compared with published measurements on 249 pairs, whatever face was measured and with a pair's two barriers related by its measured gap, and were 0.45 eV off for electrons and 0.53 for holes (root mean square), with the largest misses on wide gaps. Their differences between two substrates under one metal beat predicting none, though for electrons only narrowly without the gaps of over 5 eV, but those between two metals on one substrate didn't: they were 0.44 eV off against 0.38, though 70% of those measured at 0.2 eV or more had the right sign. The works were compared with those of 62 pairs, mostly from liquid drops on ceramics or glass and then raised by 28% (the median by which the solid metals' calculated surface energies exceed their liquids' measured surface tensions), and were 0.76 J/m² too high on average, most of all on nitrides, SiC and diamond, and their differences were worse than predicting none (1.04 against 0.54 J/m²). The dipole is unchecked. Where two metals' barriers were calculated to differ by 0.65 eV or more, the measured difference was typically a third of that, so a ranking of metals is the calculation's, and may not hold in real contacts. The 25 electron barriers that were calculated at 0.6 eV or less, with 1.5 eV or more for holes, were 0.5 eV too low on average. About a fifth of the library was added after this comparison: most of its magnets, ordered alloys and semimetals, every crystal of over 24 atoms, and those with Pr, Nd or a noble gas. Eleven electron barriers with those metals, seven of them Cr's, were then 0.77 eV off, or 0.43 without Cr on BN, which was 2.2 eV too low. Three more were stopped unfinished.", "properties": {"electron barrier": {"bar": "missed, with an error in a change of substrate of 0.63 eV, against a bar of 0.40 and 1.31 for predicting no change", "least_change_taken_as_resolved": "0.65 eV"}, "hole barrier": {"bar": "missed, with an error in a change of substrate of 0.80 eV, against a bar of 0.40 and 1.71 for predicting no change", "least_change_taken_as_resolved": "0.8 eV"}}, "failed": {"a barrier's change between two metals on one substrate": "an error of 0.44 eV, against a bar of 0.40 and 0.38 for predicting no change", "work of separation": "an error in a change of 1.04 J/m², against a bar of 0.45 and 0.54 for predicting no change"}}, "known_limit": "Against measurements of liquid metals on crystals with a gap, this method's works of separation did worse than predicting no change. They are those of ideal, clean faces, and can be many times the measured ones, above all on diamond, SiC and nitrides.", "warnings": ["Nothing tests how far the two crystals would react in time, or whether this interface could be grown. Other faces, endings or oxygen contents can give very different values."], "caution": "Some of these results are doubtful; see the notes after them.", "substrate": {"formula": "LaAsTe", "space_group": "Pnma", "lattice_lengths_A": [7.898, 4.183, 10.36], "face": "(101)", "cells_in_the_ending": 1, "outer_planes_before_relaxing": "LaTe, Te at 1.2 Å, LaAs at 2.0 Å, As at 2.5 Å", "on_the_relaxed_bare_face": "each element's outermost atom lies at a depth of 0.0 Å for Te, 0.4 Å for La and 2.1 Å for As", "hse06_gap_eV": 0.4, "r2scan_rvv10_gap_without_spin_orbit_coupling_eV": 0.27, "spin_orbit_coupling_included": true, "bare_ionisation_energy_eV": 4.15, "bare_electron_affinity_eV": 3.75}, "film": {"formula": "ThGe", "space_group": "Fm-3m", "lattice_lengths_A": [6.074, 6.074, 6.074], "face": "(100)", "cells_in_the_ending": 1, "outer_planes_before_relaxing": "ThGe, ThGe at 3.0 Å", "on_the_relaxed_bare_face": "each element's outermost atom lies at a depth of 0.0 Å for Ge and 0.1 Å for Th", "note": "The lattice lengths are the unstrained crystal's, and the bare levels the strained film's.", "bare_work_function_eV": 3.83}, "fit": "3 cells of ThGe(100) on 1 of LaAsTe(101), with [011] along [010], in 54.5 Å² and 72 atoms; the film is strained by +1.1% and −2.6% in the plane and +0.4% along its normal", "values": {"electron_barrier_eV": 0.12, "hole_barrier_eV": 0.28, "work_of_separation_J_per_m2": 0.83, "shortest_distance_across_A": 3.04, "interface_dipole_eV": -0.03}, "standard_errors": {"electron_barrier_eV": 0.2, "hole_barrier_eV": 0.2, "interface_dipole_eV": 0.2}, "definitions": {"electron_barrier_eV": "The substrate's conduction edge less the Fermi level.", "hole_barrier_eV": "The Fermi level less the substrate's valence edge.", "work_of_separation_J_per_m2": "The energy to part the interface into two relaxed slabs, with the film still strained.", "shortest_distance_across_A": "The shortest distance between an atom of the substrate and one of the film.", "interface_dipole_eV": "How far joining raises the film's levels against the substrate's, from where a common vacuum level puts them.", "standard_errors": "Rough allowances for tied endings, a field in a slab, charge in r²SCAN's bands or a semimetal's gap on the k-mesh. They aren't statistical, and leave out the method's own error."}, "search": ["the learned potential PET-MAD, with D3's dispersion, relaxed 32 placings, and has a work of separation of 0.87 J/m² for this one", "LaAsTe ends, before relaxing and in one cell of its face, in LaTe, Te at 1.2 Å, LaAs at 2.0 Å, As at 2.5 Å", "ThGe ends, before relaxing and in one cell of its face, in ThGe, ThGe at 3.0 Å"], "other_endings": [], "bonding": "shortest distance across 3.04 Å (Ge–La, the film's atom first); contacts within 1.17 times their covalent radii and 0.7 Å of both atoms' shortest: Ge–La 1.8 per nm² at 3.04 Å, Th–Te 5.5 per nm² at 3.18–3.49 Å", "structure": {"cell_A": [[4.183, 0.0, 0.0], [0.0, 13.027, 0.0], [0.0, 0.0, 50.4]], "symbols": "Te La Te As La As As La As Te La Te Te La Te As La As As La As Te La Te Te La Te As La As As La As Te La Te Te La Te As La As As La As Te La Te Th Ge Th Ge Th Ge Th Ge Th Ge Th Ge Th Ge Th Ge Th Ge Th Ge Th Ge Th Ge", "substrate_atoms": 48, "positions_from_the_learned_potential_A": [[3.12, 1.3, 7.14], [1.03, 3.66, 7.67], [1.06, 6.74, 8.38], [3.13, 10.32, 9.2], [1.04, 12.83, 9.24], [3.12, 4.44, 9.77], [1.04, 2.94, 10.45], [3.14, 7.63, 10.68], [1.04, 10.19, 10.73], [3.14, 0.51, 11.61], [3.14, 3.69, 12.74], [1.05, 6.17, 12.8], [3.14, 9.54, 13.53], [1.05, 12.01, 13.59], [1.05, 2.14, 14.69], [3.14, 5.56, 15.51], [1.05, 8.07, 15.55], [3.14, 12.71, 15.99], [1.05, 11.23, 16.62], [3.14, 2.85, 17.07], [1.05, 5.35, 17.1], [3.14, 8.78, 17.92], [3.14, 11.93, 19.02], [1.05, 1.38, 19.08], [3.14, 4.75, 19.81], [1.05, 7.22, 19.87], [1.05, 10.38, 20.97], [3.14, 0.77, 21.79], [1.05, 3.28, 21.83], [3.14, 7.92, 22.27], [1.05, 6.44, 22.9], [3.14, 11.09, 23.35], [1.05, 0.56, 23.38], [3.14, 3.99, 24.2], [3.14, 7.14, 25.3], [1.05, 9.62, 25.36], [3.14, 12.99, 26.09], [1.05, 2.43, 26.15], [1.05, 5.64, 27.27], [3.13, 9.09, 28.28], [1.04, 11.59, 28.35], [3.13, 3.24, 28.38], [1.04, 1.77, 29.03], [3.14, 6.42, 29.57], [1.04, 8.91, 29.85], [3.13, 12.19, 31.0], [3.14, 2.35, 31.18], [1.05, 4.91, 31.48], [3.13, 1.43, 43.08], [1.04, 3.6, 43.26], [1.04, 3.6, 40.12], [3.12, 1.43, 40.14], [3.13, 1.43, 37.15], [1.03, 3.6, 37.23], [1.04, 3.63, 34.37], [3.13, 1.47, 34.11], [3.13, 10.11, 43.08], [1.04, 12.28, 43.26], [1.04, 12.28, 40.12], [3.12, 10.11, 40.14], [3.13, 10.12, 37.08], [1.03, 12.28, 36.95], [1.03, 12.25, 33.76], [3.13, 10.07, 33.96], [3.13, 5.77, 43.08], [1.04, 7.94, 43.26], [1.04, 7.94, 40.12], [3.12, 5.77, 40.14], [3.13, 5.77, 37.17], [1.03, 7.95, 37.0], [1.03, 7.92, 33.91], [3.13, 5.82, 34.17]], "relaxed_positions_A": [[3.12, 1.3, 7.14], [1.03, 3.66, 7.67], [1.06, 6.74, 8.38], [3.13, 10.32, 9.2], [1.04, 12.83, 9.24], [3.12, 4.44, 9.77], [1.04, 2.94, 10.45], [3.14, 7.63, 10.68], [1.04, 10.19, 10.73], [3.14, 0.51, 11.61], [3.14, 3.69, 12.74], [1.05, 6.17, 12.8], [3.14, 9.54, 13.53], [1.05, 12.01, 13.59], [1.05, 2.14, 14.69], [3.14, 5.56, 15.51], [1.05, 8.07, 15.55], [3.14, 12.71, 15.99], [1.05, 11.23, 16.62], [3.14, 2.85, 17.07], [1.05, 5.35, 17.1], [3.14, 8.78, 17.92], [3.14, 11.93, 19.02], [1.05, 1.38, 19.08], [3.14, 4.75, 19.81], [1.05, 7.22, 19.87], [1.05, 10.38, 20.97], [3.14, 0.77, 21.79], [1.05, 3.28, 21.83], [3.14, 7.92, 22.27], [1.05, 6.44, 22.9], [3.14, 11.09, 23.35], [1.05, 0.56, 23.38], [3.14, 3.99, 24.2], [3.14, 7.14, 25.3], [1.05, 9.62, 25.36], [3.14, 12.99, 26.09], [1.05, 2.43, 26.15], [1.05, 5.6, 27.26], [3.14, 9.05, 28.17], [1.05, 11.61, 28.38], [3.14, 3.16, 28.42], [1.04, 1.7, 29.02], [3.14, 6.34, 29.58], [1.05, 8.86, 29.78], [3.14, 12.11, 31.05], [3.14, 2.27, 31.23], [1.04, 4.74, 31.41], [3.13, 1.51, 43.2], [1.04, 3.68, 43.38], [1.04, 3.69, 40.25], [3.13, 1.52, 40.27], [3.13, 1.46, 37.23], [1.04, 3.67, 37.32], [1.04, 3.72, 34.42], [3.13, 1.54, 34.18], [3.13, 10.2, 43.2], [1.04, 12.37, 43.38], [1.04, 12.37, 40.25], [3.13, 10.2, 40.27], [3.13, 10.21, 37.16], [1.04, 12.36, 37.1], [1.04, 12.3, 33.83], [3.13, 10.13, 34.11], [3.13, 5.86, 43.2], [1.04, 8.03, 43.38], [1.04, 8.03, 40.25], [3.13, 5.86, 40.27], [3.13, 5.87, 37.28], [1.04, 8.04, 37.22], [1.04, 8.0, 34.22], [3.13, 5.9, 34.28]], "largest_force_eV_per_A": 0.038}, "notes_on_the_results": {"warnings": ["The Fermi level has reached r²SCAN's own conduction band, whose carriers hold it back, so the barriers are less sure. The edges are read just behind the relaxed atoms.", "The comparison with measurements had no search of the whole zone, and took every spin–orbit shift from r²SCAN, so it doesn't test how the edges of LaAsTe are found here."]}, "run_times": ["structure search with the learned potential PET-MAD and D3 (72 atoms): 97 s on 16 vCPUs (AMD EPYC).", "r²SCAN+rVV10 potentials and edges of a bulk crystal in our DFT code (12 atoms): 10 s on 16 vCPUs (Intel Xeon).", "HSE06 band edges of a bulk crystal in our DFT code (12 atoms): 24 s on 16 vCPUs (AMD EPYC).", "r²SCAN+rVV10 relaxation of a slab in our DFT code, 3 runs (24 to 72 atoms): 36 to 1,205 s each on 16 vCPUs (AMD EPYC).", "r²SCAN+rVV10 single point of a slab in our DFT code, 3 runs (24 to 72 atoms): 44 to 398 s each on 16 vCPUs (AMD EPYC, Intel Xeon).", "HSE06 band edges of LaAsTe, at listed points and over the zone, in our DFT code (12 atoms): 36 s on 16 vCPUs (AMD EPYC).", "HSE06 band edges of LaAsTe over the zone, without and with spin–orbit coupling, each started from r²SCAN, in our DFT code (12 atoms): 912 s on 16 vCPUs (Intel Xeon)."]}